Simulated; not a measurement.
{"property": "binding of a point defect to a dislocation", "host": "Al", "host_structure": "fcc", "dislocation": "1/2⟨110⟩ edge dislocation", "burgers_vector": "1/2⟨110⟩, 2.84 Å long", "line": "⟨112⟩", "glide_plane": "{111}", "defect": "Nb in place of Al", "series": ["Substitutes for Al, and its vacancy, at the 1/2⟨110⟩ edge dislocation in Al, by defect", "Nb in place of Al at the dislocations of Al, by dislocation", "Substitutional Nb at the 1/2⟨110⟩ edge dislocation in fcc elements, by host"], "definition": "The defect's energy in the perfect crystal less that at its best place found at the core, each over the same cell without it, so that a positive value means attraction. The defect is defined by the atoms added and removed, and may take any shape.", "cell": "A periodic cell of 744 atoms, 9.8 Å long along the line, has two straight dislocations of opposite sign. Each lies 25 Å from the nearest other, and the cell was strained to cancel its mean normal stresses across the line, which leaves shear stresses of up to 0.4 GPa. Like dislocations repeat every 44 Å on a glide plane, which makes a split or spread core narrower than a lone one. One dislocation takes the defect.", "method": "Plane-wave PAW DFT in our DFT code, at 0 K, with no vibrations or spin–orbit coupling. Every run has a cutoff of 330 eV (the middle of its fade, and below the program's default for many elements) and Gaussian smearing of 0.25 eV. PBEsol relaxed the structures, at its own lattice. The values in r²SCAN and RPBE are single points on those, scaled to each one's own volume. Each supercell's energy follows our DFT code's search for lower electronic states, magnetic ones included. The reference is a perfect supercell of 288 atoms with the same length along the line. Forces are under 0.02 eV/Å, with the atoms over 11 Å across the line from the defect held, on a 1×1×2 k-mesh that is shifted by a quarter step. Half-shifted meshes of 2×2×7 and 3×3×7 in the two cells, run from the same moments with no new search, change PBEsol's binding by -0.04 eV, which is added to each method's value. They also decide between places within 0.08 eV.", "search": "At the core the learned potential PET-MAD made 45 relaxations, from unlike sites and from random leaps. DFT relaxed 6 structures: the lowest of those and some sites picked for their strain or bonding. The perfect crystal was searched likewise, with 1 in DFT.", "known_errors": "This kind of calculation narrowly missed its check against measurements. r²SCAN gave 9 of 13 bindings within a factor of 1.5 (median error 18%), while H in Al, N in Fe, O in Ta and Ag in Al were 36 to 70% too weak. Differences between like cases had 13 of 16 signs right, but a median error of 53%, where 50% was allowed. That covers only the hosts Al, Fe, Ni, Cu, Ag, Ta and W. In a test with embedded-atom potentials, this cell bound a vacancy 16% more strongly in Al and 26% more strongly in Cu than a cell over twice as wide. In 5 DFT repeats, a line at least half as long again changed the binding by 0.015 eV (3%) on average. In 11 random cases, a search twice as wide and from another seed changed none by over 0.03 eV (3%). On nine bindings in Al, Cu, Mo and W, eight of them in smaller cells, r²SCAN in VASP differed by 0.012 eV (2%) on average, and by at most 0.035 eV (9%). On 27 in Al, Nb and Ta it differed by 0.029 eV (4%) on average, and most for Fe, whose moments differed too: by 0.12 eV (14%) in Ta, and by 0.23 eV in Nb, where our DFT code found no binding. In 58 tests of r²SCAN, PBEsol and RPBE on small cells, these settings gave forces within 0.5% of those at 600 eV with the default cores.", "doubts": ["Some of these results are doubtful; see the notes after them."], "binding_energy_eV": {"PBEsol": -0.04, "r²SCAN": -0.03, "RPBE": -0.04}, "agreement": "At least one is within 0.03 eV of zero, so the sign is unsure. They span 0.01 eV, or 27% of their mean size.", "by_place": {"about": "PBEsol's binding at each unlike place that it relaxed, on the relaxations' mesh, plus the finer meshes' change of the best place's binding. So the other rows can be 0.1 eV off.", "columns": ["x from the core's middle (Å)", "y", "the clean site's volume (% over the crystal's)", "nearest atoms", "binding (eV)"], "rows": [[-0.8, -0.9, -1.4, "12 Al at 2.70–2.94 Å", -0.04], [3.4, -12.7, 0.0, "12 Al at 2.81–2.82 Å", 0.0, "between the dislocations"], [1.9, -0.9, -1.7, "12 Al at 2.70–2.99 Å", -0.06], [3.3, -3.4, -2.4, "12 Al at 2.72–2.85 Å", -0.11], [4.5, -0.9, -1.9, "12 Al at 2.68–3.19 Å", -0.12], [-2.5, 1.3, 8.0, "13 Al at 2.74–3.31 Å", -0.13]]}, "structures_in_PBEsol": {"about": "Of the main states. Atoms are given in Å from the guest, with z along the line, and at the core y normal to {111}. The crystal's nearest neighbours are 2.84 Å apart. A Löwdin charge depends on its basis, and suits only a comparison of the two places.", "clean_core": {"atoms_unlike_the_crystal's_by_common_neighbour_analysis_in_4.92_ang_of_line": {"hcp": 7, "other": 8}}, "at_the_core": {"ang_from_the_core's_middle": 1.2, "side": "the extra half-plane's (compressed)", "clean_site's_Voronoi_volume_percent_over_the_crystal's": -1.4, "nearest_atoms": "12 Al at 2.70–2.94 Å", "ang_off_its_site": 0.09, "host_atoms_that_moved_over_0.3_bonds": 0, "Lowdin_charge_e": 0.11, "moment_added_to_the_cell_muB": 0.0, "atoms": ["Nb 0.00 0.00 0.00", "Al -2.69 -0.10 0.10", "Al 2.70 -0.11 0.06", "Al -0.07 2.30 1.49", "Al -1.33 -0.11 -2.43", "Al 1.34 -0.11 -2.44", "Al 1.36 -0.04 2.45", "Al -1.34 -0.05 2.47", "Al -1.37 -2.40 -0.68", "Al 1.34 -2.42 -0.69", "Al 1.42 2.26 -1.02", "Al -1.55 2.26 -1.03", "Al -0.01 -2.38 1.73", "Al -0.01 -2.51 -3.20", "Al 3.11 2.29 1.39", "Al -2.76 -2.46 1.81", "Al 2.73 -2.50 1.80", "Al -0.10 2.30 -3.56", "Al -3.31 2.33 1.30"]}, "in_the_perfect_crystal": {"nearest_atoms": "12 Al at 2.81–2.82 Å", "ang_off_its_site": 0.0, "host_atoms_that_moved_over_0.3_bonds": 0, "Lowdin_charge_e": 0.12, "moment_added_to_the_cell_muB": 0.0, "atoms": ["Nb 0.00 0.00 0.00", "Al 0.00 -2.30 1.62", "Al 0.00 2.30 -1.62", "Al -1.40 -2.29 -0.83", "Al 1.40 2.30 0.83", "Al 1.41 0.00 2.44", "Al -1.41 0.00 -2.44", "Al 2.82 0.00 0.00", "Al -2.82 0.00 0.00", "Al 1.41 -2.30 -0.82", "Al -1.41 2.30 0.82", "Al 1.41 0.00 -2.45", "Al -1.41 0.00 2.45", "Al 2.87 -2.34 1.65", "Al -2.87 2.34 -1.65", "Al -2.87 -2.34 1.65", "Al 2.87 2.34 -1.65", "Al 0.00 -2.34 -3.34", "Al 0.00 2.34 3.34"]}}, "notes_on_the_results": {"doubts": ["The defect is hardly bound or is repelled, so the value is only that of the best place tried, 1 Å from the core's middle, and would tend to zero farther out."]}, "run_times": ["PBEsol relaxation of the host alone in the dipole's cell, with a search for lower electronic states, in our DFT code (744 atoms): 41 s on one H100.", "a search of a defect's sites and shapes, with the learned potential PET-MAD, 2 runs (288 to 744 atoms): 104 to 364 s each on 16 vCPUs (AMD EPYC, Intel Xeon).", "PBEsol relaxation of the defect in the dipole's cell, with a search for lower electronic states, in our DFT code, 6 runs (744 atoms): 50 to 57 s each on one H100.", "PBEsol single point of the host alone in the dipole's cell, on a finer mesh, in our DFT code (744 atoms): 31 s on one H100.", "PBEsol single point of the defect in the dipole's cell, on a finer mesh, in our DFT code, 3 runs (744 atoms): 34 s each on one H100.", "r²SCAN single point of the defect in the dipole's cell, with a search for lower electronic states, in our DFT code (744 atoms): 60 s on one H100.", "r²SCAN single point of the host alone in the dipole's cell, with a search for lower electronic states, in our DFT code (744 atoms): 47 s on one H100.", "RPBE single point of the defect in the dipole's cell, with a search for lower electronic states, in our DFT code (744 atoms): 40 s on one H100.", "RPBE single point of the host alone in the dipole's cell, with a search for lower electronic states, in our DFT code (744 atoms): 30 s on one H200.", "PBEsol relaxation of the host alone in the perfect supercell, with a search for lower electronic states, in our DFT code (288 atoms): 209 s on 8 vCPUs (AMD EPYC).", "PBEsol relaxation of the defect in the perfect supercell, with a search for lower electronic states, in our DFT code (288 atoms): 14 s on one H100.", "PBEsol single point of the host alone in the perfect supercell, on a finer mesh, in our DFT code (288 atoms): 161 s on 32 vCPUs (AMD EPYC).", "PBEsol single point of the defect in the perfect supercell, on a finer mesh, in our DFT code (288 atoms): 14 s on one H100.", "r²SCAN single point of the defect in the perfect supercell, with a search for lower electronic states, in our DFT code (288 atoms): 15 s on one H100.", "r²SCAN single point of the host alone in the perfect supercell, with a search for lower electronic states, in our DFT code (288 atoms): 309 s on 8 vCPUs (AMD EPYC).", "RPBE single point of the defect in the perfect supercell, with a search for lower electronic states, in our DFT code (288 atoms): 11 s on one H100.", "RPBE single point of the host alone in the perfect supercell, with a search for lower electronic states, in our DFT code (288 atoms): 231 s on 8 vCPUs (AMD EPYC)."]}